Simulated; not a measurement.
{"material": "I4₁/amd HfSiO₄(101) on Fd-3m C(100)", "family": "junctions of semiconductors and insulators", "design": {"substrate": "C", "film": "HfSiO4", "fit": 1}, "method": "One abrupt interface between two stoichiometric slabs in vacuum, at 0 K, with the film strained to the substrate. Indices are on the axes of each space group's standard setting. Each crystal was relaxed beforehand in r²SCAN+rVV10 in VASP. The learned potential PET-MAD ranked its faces and endings, and with D3 chose the arrangement, and but for magnetic metals and some other magnets set the film's thinning and inner displacements and each slab's far face, which DFT holds as they are. r²SCAN+rVV10 in our DFT code (PAW, 480 eV, dipole correction) relaxed up to 6 Å on each side of the interface, and the same atoms of each slab alone, for up to three pairs of endings. The values are those of the pair with the highest work of separation less the cost of its two cuts, which is the potential's less what the bare slabs gain in DFT. A further search with PET-MAD and D3 then tried the film's other turns and mirror images, with the endings that had ranked first. The best placing of each was relaxed in the same way. They're ranked against single points of the first search's leading pair on that build. Another orientation is ranked by its joined cell's energy, as far as that holds with and without the change in the bare film's. A lead of under 0.05 J/m² counts as a tie, or under 0.2 where a cell has rearranged. Band edges are those of the unstrained bulk crystals in HSE06, plus any spin–orbit shift, lined up by the atoms' potentials in each slab's middle, and followed to the interface along any field there. The spin–orbit shifts of HfSiO₄ are from r²SCAN in VASP.", "check_against_measurements": {"summary": "The valence offsets were compared with published measurements on 103 pairs, whatever face was measured, and the conduction offsets on 40, many of them derived from measured gaps. They were 0.91 and 0.93 eV off (root mean square). Half of the valence offsets were within 0.38 eV, but 19 missed by over 1 eV, and the worst by 3.9 eV. Sorted afterwards, those with a face that is said to be made neutral by a partly filled plane, or with a warning of a field, did no better than predicting no change, and those with a gap of over 6 eV were about 1.2 eV off. The work and the dipole are unchecked. About a fifth of the library was added after this comparison: most of its magnets, ordered alloys and semimetals, every crystal of over 24 atoms, and those with Pr, Nd or a noble gas.", "properties": {"valence offset": {"bar": "missed, with a mean error in a change of 0.92 eV, against a bar of 0.35 and 1.76 for predicting no change", "least_change_taken_as_resolved": "0.95 eV"}, "conduction offset": {"bar": "missed, with a mean error in a change of 0.70 eV, against a bar of 0.35 and 1.42 for predicting no change", "least_change_taken_as_resolved": "0.95 eV"}}}, "known_limit": "Our DFT code often warns that a k-mesh, which is shifted off Γ, lacks the crystal's symmetry. For 107 bulk crystals with that warning, the HSE06 gaps were within 0.1 eV of VASP's. Its effect on the slabs is untested.", "warnings": ["Nothing tests how far the two crystals would react in time, or whether this interface could be grown. Other faces, endings or oxygen contents can give very different values."], "caution": "Some of these results are doubtful; see the notes after them.", "substrate": {"formula": "C", "space_group": "Fd-3m", "lattice_lengths_A": [3.559, 3.559, 3.559], "face": "(100)", "cells_in_the_ending": 1, "outer_planes_before_relaxing": "C, C at 0.9 Å, C at 1.8 Å, C at 2.7 Å", "hse06_gap_eV": 5.3, "r2scan_rvv10_gap_without_spin_orbit_coupling_eV": 4.33, "spin_orbit_coupling_included": false, "bare_ionisation_energy_eV": null, "bare_electron_affinity_eV": null}, "film": {"formula": "HfSiO4", "space_group": "I4_1/amd", "lattice_lengths_A": [6.557, 6.557, 5.963], "face": "(101)", "cells_in_the_ending": 1, "outer_planes_before_relaxing": "Hf, O₃ at 0.4 Å, SiO at 1.1 Å, SiO at 2.2 Å", "on_the_relaxed_bare_face": "each element's outermost atom lies at a depth of 0.0 Å for O, 0.2 Å for Hf and 0.8 Å for Si", "note": "The lattice lengths are the unstrained crystal's, and the bare levels the strained film's.", "hse06_gap_eV": 7.28, "r2scan_rvv10_gap_without_spin_orbit_coupling_eV": 6.05, "spin_orbit_coupling_included": true, "bare_ionisation_energy_eV": null, "bare_electron_affinity_eV": null}, "fit": "2 cells of HfSiO₄(101) on 9 of C(100), with [11-1] along [013], in 57.0 Å² and 282 atoms; the film is strained by +2.1% and −4.0% in the plane and +0.6% along its normal", "values": {"valence_offset_eV": null, "conduction_offset_eV": null, "work_of_separation_J_per_m2": null, "shortest_distance_across_A": 1.23, "interface_dipole_eV": null, "alignment": null}, "standard_errors": {"work_of_separation_J_per_m2": null, "valence_offset_eV": null, "conduction_offset_eV": null, "interface_dipole_eV": null, "shortest_distance_across_A": 0.1}, "definitions": {"valence_offset_eV": "The film's valence edge less the substrate's.", "conduction_offset_eV": "The film's conduction edge less the substrate's.", "work_of_separation_J_per_m2": "The energy to part the interface into two relaxed slabs, with the film still strained.", "shortest_distance_across_A": "The shortest distance between an atom of the substrate and one of the film.", "interface_dipole_eV": "How far joining raises the film's levels against the substrate's, from where a common vacuum level puts them.", "standard_errors": "Rough allowances for tied endings, a field in a slab, charge in r²SCAN's bands or a semimetal's gap on the k-mesh. They aren't statistical, and leave out the method's own error."}, "search": ["C ends, before relaxing and in one cell of its face, in C, C at 0.9 Å, C at 1.8 Å, C at 2.7 Å", "HfSiO₄ ends, before relaxing and in one cell of its face, in Hf, O₃ at 0.4 Å, SiO at 1.1 Å, SiO at 2.2 Å", "the far face of C, away from the interface, is capped with hydrogen, which the count of atoms includes"], "other_endings": null, "bonding": "shortest distance across 1.23 Å (O–C, the film's atom first); contacts within 1.17 times their covalent radii and 0.7 Å of both atoms' shortest: O–C 1.8 per nm² at 1.23 Å, Hf–C 5.3 per nm² at 2.25–2.66 Å", "structure": {"cell_A": [[5.033, 2.516, 0.0], [-2.516, 10.066, 0.0], [0.0, 0.0, 51.2]], "symbols": "C C C C C C C C C C C C C C C C H H C C C C C C C C C C C C C C C C H H C C C C C C C C C C C C C C C C H H C C C C C C C C C C C C C C C C H H C C C C C C C C C C C C C C C C H H C C C C C C C C C C C C C C C C H H C C C C C C C C C C C C C C C C H H C C C C C C C C C C C C C C C C H H C C C C C C C C C C C C C C C C H H Hf O O O O Si Si O O O O Hf Hf O O O O Si Si O O O O Hf Hf O O O O Si Si O O O O Hf Hf O O O O Si Si O O O O Hf Hf O O O O Si Si O O O O Hf Hf O O O O Si Si O O O O Hf Hf O O O O Si Si O O O O Hf Hf O O O O Si Si O O O O Hf Hf O O O O Si Si O O O O Hf Hf O O O O Si Si O O O O Hf", "substrate_atoms": 162, "positions_from_the_learned_potential_A": [[0.15, 1.26, 7.86], [5.03, 2.52, 8.7], [-1.26, 10.07, 9.6], [1.26, 1.26, 10.48], [-0.0, 1.26, 11.37], [0.0, 0.0, 12.26], [-1.26, 10.07, 13.14], [1.26, 1.26, 14.03], [0.0, 1.26, 14.92], [0.0, 0.0, 15.81], [-1.26, 10.07, 16.7], [1.25, 1.26, 17.58], [-0.0, 1.22, 18.44], [2.53, 12.49, 19.32], [-1.27, 10.07, 20.24], [0.72, 1.24, 20.94], [-0.25, 1.26, 6.85], [1.15, 1.26, 7.61], [0.15, 3.78, 7.86], [-0.01, 2.52, 8.7], [1.26, 2.52, 9.6], [1.26, 3.77, 10.48], [-0.0, 3.77, 11.37], [0.0, 2.52, 12.26], [1.26, 2.52, 13.14], [1.26, 3.77, 14.03], [-0.0, 3.77, 14.92], [0.0, 2.52, 15.81], [1.26, 2.52, 16.7], [1.26, 3.78, 17.6], [-0.0, 3.77, 18.43], [-0.03, 2.49, 19.25], [1.16, 2.5, 20.28], [0.68, 3.76, 20.94], [-0.25, 3.78, 6.85], [1.15, 3.77, 7.61], [0.15, 6.29, 7.86], [-0.01, 5.03, 8.7], [1.26, 5.03, 9.6], [1.26, 6.29, 10.48], [-0.0, 6.29, 11.37], [0.0, 5.03, 12.26], [1.26, 5.03, 13.14], [1.26, 6.29, 14.03], [0.0, 6.29, 14.92], [0.0, 5.03, 15.81], [1.26, 5.03, 16.7], [1.27, 6.29, 17.6], [0.0, 6.29, 18.42], [0.0, 5.05, 19.27], [1.17, 5.05, 20.31], [0.8, 6.3, 21.11], [-0.25, 6.29, 6.85], [1.15, 6.29, 7.61], [0.15, 8.81, 7.86], [-0.01, 7.55, 8.7], [1.26, 7.55, 9.6], [1.26, 8.81, 10.48], [-0.0, 8.81, 11.37], [-0.0, 7.55, 12.26], [1.26, 7.55, 13.14], [1.26, 8.81, 14.03], [0.0, 8.81, 14.92], [-0.0, 7.55, 15.81], [1.26, 7.55, 16.7], [1.26, 8.81, 17.6], [-0.01, 8.82, 18.45], [-0.0, 7.53, 19.25], [1.15, 7.54, 20.29], [0.64, 8.82, 20.92], [-0.25, 8.81, 6.85], [1.15, 8.8, 7.61], [0.15, 11.32, 7.86], [-0.01, 10.07, 8.7], [1.26, 10.07, 9.6], [1.26, 11.32, 10.48], [-0.0, 11.32, 11.37], [0.0, 10.07, 12.26], [1.26, 10.07, 13.14], [1.26, 11.32, 14.03], [0.0, 11.32, 14.92], [0.0, 10.07, 15.81], [1.26, 10.07, 16.7], [1.27, 11.32, 17.59], [2.52, 1.3, 18.47], [-0.03, 10.16, 19.32], [1.18, 10.08, 20.3], [1.27, 11.32, 21.1], [2.27, 1.26, 6.85], [1.15, 11.32, 7.61], [2.66, 3.78, 7.86], [2.51, 2.52, 8.7], [3.77, 2.52, 9.6], [3.78, 3.77, 10.48], [2.52, 3.77, 11.37], [2.52, 2.52, 12.26], [3.77, 2.52, 13.14], [3.77, 3.77, 14.03], [2.52, 3.77, 14.92], [2.52, 2.52, 15.81], [3.77, 2.52, 16.7], [3.76, 3.77, 17.6], [2.51, 3.79, 18.54], [2.5, 2.54, 19.44], [3.85, 2.5, 20.28], [4.32, 3.73, 21.08], [2.27, 3.78, 6.85], [3.67, 3.77, 7.61], [2.66, 6.29, 7.86], [2.51, 5.03, 8.7], [3.77, 5.03, 9.6], [3.78, 6.29, 10.48], [2.52, 6.29, 11.37], [2.52, 5.03, 12.26], [3.77, 5.03, 13.14], [3.77, 6.29, 14.03], [2.52, 6.29, 14.92], [2.52, 5.03, 15.81], [3.77, 5.03, 16.7], [3.77, 6.29, 17.6], [2.53, 6.29, 18.56], [2.52, 5.03, 19.5], [3.87, 5.0, 20.32], [-0.69, 3.76, 20.95], [2.27, 6.29, 6.85], [3.67, 6.29, 7.61], [2.66, 8.81, 7.86], [2.51, 7.55, 8.7], [3.77, 7.55, 9.6], [-1.26, 6.29, 10.48], [2.52, 8.81, 11.37], [2.52, 7.55, 12.26], [-1.26, 5.03, 13.14], [-1.26, 6.29, 14.03], [2.52, 8.81, 14.92], [2.52, 7.55, 15.81], [-1.26, 5.03, 16.7], [-1.26, 6.29, 17.59], [2.52, 8.8, 18.54], [2.52, 7.56, 19.49], [-1.17, 5.05, 20.32], [-0.75, 6.29, 21.12], [2.27, 8.81, 6.85], [-1.36, 6.29, 7.61], [2.66, 11.32, 7.86], [2.51, 10.07, 8.7], [-1.26, 7.55, 9.6], [-1.26, 8.81, 10.48], [2.52, 11.32, 11.37], [2.52, 10.07, 12.26], [-1.26, 7.55, 13.14], [-1.26, 8.81, 14.03], [2.52, 11.32, 14.92], [2.52, 10.07, 15.81], [-1.26, 7.55, 16.7], [-1.26, 8.8, 17.58], [2.53, 11.28, 18.48], [2.53, 10.04, 19.45], [-1.17, 7.52, 20.29], [-0.74, 8.82, 20.93], [2.27, 11.33, 6.85], [-1.36, 8.8, 7.61], [2.12, 9.12, 44.11], [2.23, 11.08, 44.35], [1.46, 7.27, 44.31], [0.11, 9.49, 43.82], [-1.0, 6.39, 43.45], [4.42, 2.36, 43.55], [0.21, 9.45, 42.25], [1.85, 9.21, 42.1], [4.6, 2.34, 41.87], [-0.25, 10.75, 41.43], [-0.68, 8.4, 41.43], [-1.31, 6.46, 41.13], [-1.73, 9.79, 40.08], [2.18, 8.02, 39.7], [2.63, 10.37, 39.72], [-0.12, 6.33, 39.45], [0.07, 9.56, 38.95], [1.68, 9.34, 38.92], [0.07, 6.28, 37.84], [-2.1, 9.83, 37.81], [1.86, 9.29, 37.31], [-0.43, 7.58, 37.02], [2.9, 1.46, 37.03], [-0.32, 9.6, 36.71], [3.11, 9.11, 35.61], [-1.81, 8.61, 35.3], [1.15, 0.88, 35.3], [0.93, 9.42, 35.01], [-0.14, 6.36, 34.51], [-2.31, 9.9, 34.48], [1.11, 9.37, 33.4], [2.72, 9.14, 33.37], [-2.13, 9.85, 32.88], [0.62, 10.66, 32.59], [0.17, 8.32, 32.59], [-0.53, 6.39, 32.27], [-0.88, 9.68, 31.18], [3.01, 7.92, 30.86], [-1.57, 7.74, 30.86], [4.49, 2.44, 30.57], [0.91, 9.44, 30.08], [2.51, 9.22, 30.05], [4.68, 2.39, 28.97], [-1.27, 9.71, 28.94], [2.66, 9.2, 28.44], [0.37, 7.49, 28.2], [1.21, 11.43, 28.12], [0.52, 9.49, 27.79], [-1.11, 6.52, 26.81], [-1.0, 8.53, 26.38], [-0.49, 10.86, 26.35], [1.79, 9.1, 26.03], [4.46, 2.55, 25.7], [-1.47, 9.82, 25.54], [2.07, 8.57, 24.49], [-1.52, 6.73, 24.26], [-1.5, 9.89, 23.93], [1.32, 11.33, 22.34], [0.81, 8.54, 23.53], [4.19, 3.01, 23.61], [0.86, 2.83, 44.11], [0.97, 4.78, 44.35], [0.21, 0.98, 44.31], [3.89, 5.72, 43.82], [2.78, 2.61, 43.45], [0.64, 6.13, 43.55], [3.99, 5.68, 42.25], [0.59, 2.92, 42.1], [0.82, 6.12, 41.87], [3.53, 6.97, 41.43], [3.09, 4.62, 41.43], [2.47, 2.69, 41.13], [2.04, 6.01, 40.08], [0.92, 1.73, 39.7], [1.37, 4.08, 39.72], [3.66, 2.56, 39.45], [3.85, 5.79, 38.95], [0.42, 3.04, 38.92], [3.84, 2.51, 37.84], [1.67, 6.06, 37.81], [0.6, 2.99, 37.31], [3.34, 3.8, 37.02], [-0.88, 5.24, 37.03], [3.46, 5.82, 36.71], [1.85, 2.82, 35.61], [1.96, 4.84, 35.3], [2.41, 7.18, 35.3], [-0.33, 3.13, 35.01], [3.64, 2.58, 34.51], [1.46, 6.13, 34.48], [-0.14, 3.08, 33.4], [1.46, 2.85, 33.37], [1.65, 6.08, 32.88], [-0.64, 4.37, 32.59], [3.94, 4.55, 32.59], [3.25, 2.62, 32.27], [2.9, 5.9, 31.18], [1.75, 1.63, 30.86], [2.2, 3.97, 30.86], [0.72, 6.21, 30.57], [-0.35, 3.15, 30.08], [1.25, 2.92, 30.05], [0.9, 6.16, 28.97], [2.5, 5.94, 28.94], [1.44, 2.87, 28.44], [4.15, 3.68, 28.15], [-0.06, 5.12, 28.21], [-0.72, 3.2, 27.84], [2.64, 2.74, 26.73], [2.85, 4.76, 26.26], [3.25, 7.09, 26.6], [0.58, 3.2, 26.1], [0.64, 6.29, 25.83], [2.24, 6.15, 25.73], [0.75, 3.27, 24.46], [2.31, 2.73, 24.37], [2.41, 6.87, 24.26], [0.73, 4.69, 23.76], [-0.39, 2.36, 23.81], [0.27, 6.55, 23.33]], "relaxed_positions_A": [[0.15, 1.26, 7.86], [5.03, 2.52, 8.7], [-1.26, 10.07, 9.6], [1.26, 1.26, 10.48], [-0.0, 1.26, 11.37], [0.0, 0.0, 12.26], [-1.26, 10.07, 13.14], [1.26, 1.26, 14.03], [0.0, 1.26, 14.92], [0.0, 0.0, 15.81], [-1.26, 10.07, 16.7], [1.26, 1.26, 17.57], [0.0, 1.23, 18.44], [2.52, 12.5, 19.32], [-1.25, 10.07, 20.25], [0.7, 1.24, 20.9], [-0.25, 1.26, 6.85], [1.15, 1.26, 7.61], [0.15, 3.78, 7.86], [-0.01, 2.52, 8.7], [1.26, 2.52, 9.6], [1.26, 3.77, 10.48], [-0.0, 3.77, 11.37], [0.0, 2.52, 12.26], [1.26, 2.52, 13.14], [1.26, 3.77, 14.03], [0.0, 3.77, 14.92], [0.0, 2.52, 15.81], [1.26, 2.52, 16.7], [1.27, 3.78, 17.59], [0.0, 3.78, 18.44], [-0.02, 2.5, 19.26], [1.18, 2.52, 20.3], [0.69, 3.77, 20.99], [-0.25, 3.78, 6.85], [1.15, 3.77, 7.61], [0.15, 6.29, 7.86], [-0.01, 5.03, 8.7], [1.26, 5.03, 9.6], [1.26, 6.29, 10.48], [-0.0, 6.29, 11.37], [0.0, 5.03, 12.26], [1.26, 5.03, 13.14], [1.26, 6.29, 14.03], [0.0, 6.29, 14.92], [0.0, 5.03, 15.81], [1.26, 5.03, 16.7], [1.27, 6.29, 17.6], [0.0, 6.29, 18.42], [-0.0, 5.06, 19.29], [1.16, 5.06, 20.32], [0.83, 6.31, 21.14], [-0.25, 6.29, 6.85], [1.15, 6.29, 7.61], [0.15, 8.81, 7.86], [-0.01, 7.55, 8.7], [1.26, 7.55, 9.6], [1.26, 8.81, 10.48], [-0.0, 8.81, 11.37], [0.0, 7.55, 12.26], [1.26, 7.55, 13.14], [1.26, 8.81, 14.03], [0.0, 8.81, 14.92], [0.0, 7.55, 15.81], [1.26, 7.55, 16.7], [1.26, 8.81, 17.61], [-0.01, 8.82, 18.45], [-0.01, 7.53, 19.27], [1.16, 7.54, 20.3], [0.65, 8.82, 20.93], [-0.25, 8.81, 6.85], [1.15, 8.8, 7.61], [0.15, 11.32, 7.86], [-0.01, 10.07, 8.7], [1.26, 10.07, 9.6], [1.26, 11.32, 10.48], [-0.0, 11.32, 11.37], [0.0, 10.07, 12.26], [1.26, 10.07, 13.14], [1.26, 11.32, 14.03], [0.0, 11.32, 14.92], [0.0, 10.07, 15.81], [1.26, 10.07, 16.7], [1.26, 11.33, 17.59], [2.51, 1.31, 18.47], [-0.02, 10.16, 19.32], [1.2, 10.08, 20.31], [1.26, 11.32, 21.11], [2.27, 1.26, 6.85], [1.15, 11.32, 7.61], [2.66, 3.78, 7.86], [2.51, 2.52, 8.7], [3.77, 2.52, 9.6], [3.78, 3.77, 10.48], [2.52, 3.77, 11.37], [2.52, 2.52, 12.26], [3.77, 2.52, 13.14], [3.77, 3.77, 14.03], [2.52, 3.77, 14.92], [2.52, 2.52, 15.81], [3.77, 2.52, 16.7], [3.76, 3.77, 17.6], [2.51, 3.79, 18.55], [2.51, 2.54, 19.45], [3.85, 2.5, 20.3], [4.32, 3.74, 21.07], [2.27, 3.78, 6.85], [3.67, 3.77, 7.61], [2.66, 6.29, 7.86], [2.51, 5.03, 8.7], [3.77, 5.03, 9.6], [3.78, 6.29, 10.48], [2.52, 6.29, 11.37], [2.52, 5.03, 12.26], [3.77, 5.03, 13.14], [3.77, 6.29, 14.03], [2.52, 6.29, 14.92], [2.52, 5.03, 15.81], [3.77, 5.03, 16.7], [3.76, 6.29, 17.6], [2.52, 6.29, 18.57], [2.51, 5.03, 19.51], [3.86, 5.02, 20.32], [-0.69, 3.78, 20.97], [2.27, 6.29, 6.85], [3.67, 6.29, 7.61], [2.66, 8.81, 7.86], [2.51, 7.55, 8.7], [3.77, 7.55, 9.6], [-1.26, 6.29, 10.48], [2.52, 8.81, 11.37], [2.52, 7.55, 12.26], [-1.26, 5.03, 13.14], [-1.26, 6.29, 14.03], [2.52, 8.81, 14.92], [2.52, 7.55, 15.81], [-1.26, 5.03, 16.7], [-1.27, 6.29, 17.59], [2.52, 8.79, 18.55], [2.51, 7.55, 19.51], [-1.17, 5.06, 20.34], [-0.81, 6.31, 21.18], [2.27, 8.81, 6.85], [-1.36, 6.29, 7.61], [2.66, 11.32, 7.86], [2.51, 10.07, 8.7], [-1.26, 7.55, 9.6], [-1.26, 8.81, 10.48], [2.52, 11.32, 11.37], [2.52, 10.07, 12.26], [-1.26, 7.55, 13.14], [-1.26, 8.81, 14.03], [2.52, 11.32, 14.92], [2.52, 10.07, 15.81], [-1.26, 7.55, 16.7], [-1.26, 8.8, 17.58], [2.52, 11.28, 18.48], [2.54, 10.04, 19.45], [-1.17, 7.52, 20.29], [-0.73, 8.82, 20.94], [2.27, 11.33, 6.85], [-1.36, 8.8, 7.61], [2.04, 9.15, 44.11], [2.15, 11.1, 44.35], [1.39, 7.3, 44.31], [0.03, 9.52, 43.82], [-1.08, 6.41, 43.45], [4.34, 2.38, 43.55], [0.13, 9.47, 42.25], [1.77, 9.23, 42.1], [4.52, 2.36, 41.87], [-0.32, 10.77, 41.43], [-0.76, 8.42, 41.43], [-1.38, 6.48, 41.13], [-1.81, 9.81, 40.07], [2.1, 8.05, 39.7], [2.55, 10.39, 39.72], [-0.19, 6.36, 39.45], [-0.0, 9.58, 38.95], [1.6, 9.36, 38.92], [-0.01, 6.31, 37.84], [-2.18, 9.86, 37.81], [1.78, 9.31, 37.31], [-0.51, 7.6, 37.02], [2.82, 1.49, 37.03], [-0.39, 9.62, 36.71], [3.03, 9.13, 35.61], [-1.89, 8.63, 35.3], [1.08, 0.91, 35.29], [0.85, 9.44, 35.01], [-0.22, 6.38, 34.51], [-2.39, 9.93, 34.48], [1.04, 9.39, 33.4], [2.64, 9.17, 33.37], [-2.2, 9.88, 32.87], [0.54, 10.69, 32.59], [0.09, 8.35, 32.59], [-0.61, 6.41, 32.27], [-0.96, 9.7, 31.18], [2.93, 7.94, 30.86], [-1.65, 7.77, 30.86], [4.42, 2.46, 30.57], [0.83, 9.46, 30.08], [2.43, 9.24, 30.04], [4.6, 2.41, 28.97], [-1.35, 9.74, 28.94], [2.6, 9.23, 28.44], [0.28, 7.51, 28.21], [1.13, 11.44, 28.14], [0.45, 9.5, 27.78], [-1.19, 6.55, 26.79], [-1.09, 8.56, 26.38], [-0.57, 10.88, 26.35], [1.7, 9.12, 26.03], [4.38, 2.56, 25.7], [-1.55, 9.85, 25.53], [1.99, 8.58, 24.49], [-1.61, 6.75, 24.31], [-1.59, 9.94, 23.92], [1.22, 11.36, 22.34], [0.71, 8.56, 23.56], [4.1, 3.04, 23.63], [0.78, 2.85, 44.11], [0.89, 4.81, 44.35], [0.13, 1.0, 44.31], [3.81, 5.74, 43.82], [2.7, 2.64, 43.45], [0.56, 6.15, 43.55], [3.91, 5.7, 42.25], [0.51, 2.94, 42.1], [0.74, 6.14, 41.87], [3.45, 6.99, 41.43], [3.01, 4.64, 41.43], [2.39, 2.71, 41.13], [1.96, 6.03, 40.07], [0.85, 1.76, 39.7], [1.3, 4.1, 39.72], [3.58, 2.58, 39.45], [3.77, 5.81, 38.95], [0.34, 3.07, 38.92], [3.77, 2.53, 37.84], [1.59, 6.08, 37.81], [0.52, 3.02, 37.31], [3.27, 3.83, 37.02], [-0.96, 5.26, 37.03], [3.38, 5.84, 36.71], [1.77, 2.84, 35.61], [1.89, 4.86, 35.3], [2.33, 7.2, 35.29], [-0.41, 3.15, 35.01], [3.56, 2.6, 34.51], [1.39, 6.15, 34.48], [-0.22, 3.1, 33.4], [1.38, 2.88, 33.37], [1.57, 6.1, 32.87], [-0.72, 4.4, 32.59], [3.86, 4.57, 32.59], [3.17, 2.64, 32.27], [2.82, 5.93, 31.18], [1.67, 1.65, 30.86], [2.12, 3.99, 30.86], [0.64, 6.24, 30.57], [-0.43, 3.17, 30.08], [1.18, 2.95, 30.04], [0.83, 6.19, 28.97], [2.43, 5.96, 28.94], [1.36, 2.9, 28.44], [4.08, 3.72, 28.15], [-0.14, 5.15, 28.22], [-0.79, 3.23, 27.83], [2.57, 2.76, 26.74], [2.79, 4.78, 26.25], [3.17, 7.1, 26.61], [0.51, 3.2, 26.11], [0.58, 6.3, 25.87], [2.16, 6.17, 25.72], [0.66, 3.31, 24.47], [2.22, 2.77, 24.36], [2.34, 6.9, 24.26], [0.62, 4.74, 23.79], [-0.47, 2.38, 23.8], [0.17, 6.59, 23.28]], "largest_force_eV_per_A": 0.181}, "notes_on_the_results": {"warnings": ["Alone, the slab of C has states deep in its gap, as a face that isn't fully reconstructed does. Its bare levels, the dipole and the work may therefore be far from a real surface's, and so may the line-up where the crystals hardly bond.", "The joined cell has rearranged, moving an atom of O in HfSiO₄ by 1.6 Å, and another search could end elsewhere.", "The crystals have begun to react or mix, and the values include that. These atoms have lost at least half of their shortest bonds to their own crystal, and are bonded to the other: 1 O of HfSiO₄ (from Si to C).", "Another arrangement ties with the reported one, so its values could have come first.", "The comparison with measurements was made on an earlier build than this pair's runs, and wasn't repeated on theirs."], "why_null": "Values of bare_ionisation_energy_eV, bare_electron_affinity_eV, work_of_separation_J_per_m2, interface_dipole_eV, other_endings, valence_offset_eV, conduction_offset_eV and alignment that aren't known to be sound are left out."}, "run_times": ["structure search with the learned potential PET-MAD and D3 (282 atoms): 872 s on 16 vCPUs (Intel Xeon).", "r²SCAN+rVV10 potentials and edges of a bulk crystal in our DFT code, 2 runs (2 to 12 atoms): 7 s each on 16 vCPUs (AMD EPYC).", "HSE06 band edges of a bulk crystal in our DFT code, 2 runs (2 to 12 atoms): 4 to 29 s each on 16 vCPUs (AMD EPYC, Intel Xeon).", "r²SCAN+rVV10 relaxation of a slab in our DFT code, 5 runs (120 to 282 atoms): 150 to 2,536 s each on 16 vCPUs (AMD EPYC, Intel Xeon).", "r²SCAN+rVV10 single point of a slab in our DFT code, 3 runs (120 to 282 atoms): 36 to 219 s each on 16 vCPUs (AMD EPYC, Intel Xeon).", "structure search with the learned potential PET-MAD and D3 (282 atoms): 1,522 s on 16 vCPUs (AMD EPYC).", "r²SCAN+rVV10 single point of a slab in our DFT code, 2 runs (282 atoms): 115 to 118 s each on 16 vCPUs (AMD EPYC).", "r²SCAN+rVV10 single point of a slab in our DFT code, 4 runs (120 to 162 atoms): 75 to 187 s each on 8 vCPUs (Intel Xeon).", "potentials and band edges of a bulk crystal in our DFT code, in r²SCAN+rVV10, 2 runs (2 to 12 atoms): 4 to 16 s each on 16 vCPUs (Intel Xeon).", "r²SCAN+rVV10 relaxation of a slab in our DFT code (282 atoms): 1,274 s on 32 vCPUs (Intel Xeon).", "r²SCAN+rVV10 relaxation of a slab in our DFT code, 2 runs (120 to 162 atoms): 98 to 305 s each on 16 vCPUs (AMD EPYC, Intel Xeon).", "HSE06 band edges of C, at listed points and over the zone, in our DFT code (2 atoms): 6 s on 16 vCPUs (AMD EPYC).", "HSE06 band edges of HfSiO₄, at listed points and over the zone, in our DFT code (12 atoms): 19 s on 16 vCPUs (AMD EPYC)."]}